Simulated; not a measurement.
{"material": "P-3m1 Sb₂Te(0001) on Fm-3m Rb₂PbCl₆(111)", "family": "metals on semiconductors and insulators", "design": {"substrate": "Rb2PbCl6", "film": "Sb2Te", "fit": 1}, "method": "One abrupt interface between two stoichiometric slabs in vacuum, at 0 K, with the film strained to the substrate. Indices are on the axes of each space group's standard setting. Each crystal was relaxed beforehand in r²SCAN+rVV10 in VASP. The learned potential PET-MAD ranked its faces and endings, and with D3 chose the arrangement, and but for magnetic metals and some other magnets set the film's thinning and inner displacements and each slab's far face, which DFT holds as they are. r²SCAN+rVV10 in our DFT code (PAW, 480 eV, dipole correction) relaxed up to 6 Å on each side of the interface, and the same atoms of each slab alone, for up to three pairs of endings. The values are those of the pair with the highest work of separation less the cost of its two cuts, which is the potential's less what the bare slabs gain in DFT. Band edges are those of the unstrained bulk crystals in HSE06, plus any spin–orbit shift from r²SCAN in VASP, lined up by the atoms' potentials in each slab's middle, and followed to the interface along any field there.", "check_against_measurements": {"summary": "The barriers were compared with published measurements on 249 pairs, whatever face was measured and with a pair's two barriers related by its measured gap, and were 0.45 eV off for electrons and 0.53 for holes (root mean square), with the largest misses on wide gaps. Their differences between two substrates under one metal beat predicting none, though for electrons only narrowly without the gaps of over 5 eV, but those between two metals on one substrate didn't: they were 0.44 eV off against 0.38, though 70% of those measured at 0.2 eV or more had the right sign. The works were compared with those of 62 pairs, mostly from liquid drops on ceramics or glass and then raised by 28% (the median by which the solid metals' calculated surface energies exceed their liquids' measured surface tensions), and were 0.76 J/m² too high on average, most of all on nitrides, SiC and diamond, and their differences were worse than predicting none (1.04 against 0.54 J/m²). The dipole is unchecked. Where two metals' barriers were calculated to differ by 0.65 eV or more, the measured difference was typically a third of that, so a ranking of metals is the calculation's, and may not hold in real contacts. The 25 electron barriers that were calculated at 0.6 eV or less, with 1.5 eV or more for holes, were 0.5 eV too low on average. About a fifth of the library was added after this comparison: most of its magnets, ordered alloys and semimetals, every crystal of over 24 atoms, and those with Pr, Nd or a noble gas. Eleven electron barriers with those metals, seven of them Cr's, were then 0.77 eV off, or 0.43 without Cr on BN, which was 2.2 eV too low. Three more were stopped unfinished.", "properties": {"electron barrier": {"bar": "missed, with an error in a change of substrate of 0.63 eV, against a bar of 0.40 and 1.31 for predicting no change", "least_change_taken_as_resolved": "0.65 eV"}, "hole barrier": {"bar": "missed, with an error in a change of substrate of 0.80 eV, against a bar of 0.40 and 1.71 for predicting no change", "least_change_taken_as_resolved": "0.8 eV"}}, "failed": {"a barrier's change between two metals on one substrate": "an error of 0.44 eV, against a bar of 0.40 and 0.38 for predicting no change", "work of separation": "an error in a change of 1.04 J/m², against a bar of 0.45 and 0.54 for predicting no change"}}, "known_limit": "Against measurements of liquid metals on crystals with a gap, this method's works of separation did worse than predicting no change. They are those of ideal, clean faces, and can be many times the measured ones, above all on diamond, SiC and nitrides. Our DFT code often warns that a k-mesh, which is shifted off Γ, lacks the crystal's symmetry. For 107 bulk crystals with that warning, the HSE06 gaps were within 0.1 eV of VASP's. Its effect on the slabs is untested.", "warnings": ["Nothing tests how far the two crystals would react in time, or whether this interface could be grown. Other faces, endings or oxygen contents can give very different values."], "caution": "Some of these results are doubtful; see the notes after them.", "substrate": {"formula": "Rb2PbCl6", "space_group": "Fm-3m", "lattice_lengths_A": [10.141, 10.141, 10.141], "face": "(111)", "cells_in_the_ending": 1, "outer_planes_before_relaxing": "RbCl₃, Pb at 1.5 Å, RbCl₃ at 2.9 Å", "on_the_relaxed_bare_face": "each element's outermost atom lies at a depth of 0.0 Å for Cl, 0.3 Å for Rb and 1.4 Å for Pb", "hse06_gap_eV": 2.28, "r2scan_rvv10_gap_without_spin_orbit_coupling_eV": 1.46, "spin_orbit_coupling_included": true, "bare_ionisation_energy_eV": 7.91, "bare_electron_affinity_eV": 5.63}, "film": {"formula": "Sb2Te", "space_group": "P-3m1", "lattice_lengths_A": [4.316, 4.316, 17.768], "face": "(0001)", "cells_in_the_ending": 1, "outer_planes_before_relaxing": "Sb, Sb at 1.5 Å", "on_the_relaxed_bare_face": "each element's outermost atom lies at a depth of 0.0 Å for Sb and 8.4 Å for Te", "note": "The lattice lengths are the unstrained crystal's, and the bare levels the strained film's.", "bare_work_function_eV": 4.0}, "fit": "3 cells of Sb₂Te(0001) on 1 of Rb₂PbCl₆(111), with [01-10] along [10-1], in 44.5 Å² and 63 atoms; the film is strained by −4.1% and −4.1% in the plane and +6.3% along its normal", "values": {"electron_barrier_eV": 0.18, "hole_barrier_eV": 2.09, "work_of_separation_J_per_m2": 0.54, "shortest_distance_across_A": 2.74, "interface_dipole_eV": -1.82}, "standard_errors": {"electron_barrier_eV": 0.2, "hole_barrier_eV": 0.2, "interface_dipole_eV": 0.2}, "definitions": {"electron_barrier_eV": "The substrate's conduction edge less the Fermi level.", "hole_barrier_eV": "The Fermi level less the substrate's valence edge.", "work_of_separation_J_per_m2": "The energy to part the interface into two relaxed slabs, with the film still strained.", "shortest_distance_across_A": "The shortest distance between an atom of the substrate and one of the film.", "interface_dipole_eV": "How far joining raises the film's levels against the substrate's, from where a common vacuum level puts them.", "standard_errors": "Rough allowances for tied endings, a field in a slab, charge in r²SCAN's bands or a semimetal's gap on the k-mesh. They aren't statistical, and leave out the method's own error."}, "search": ["the learned potential PET-MAD, with D3's dispersion, relaxed 32 placings of 2 pairs of endings, and has a work of separation of 0.59 J/m² for this one", "Rb₂PbCl₆ ends, before relaxing and in one cell of its face, in RbCl₃, Pb at 1.5 Å, RbCl₃ at 2.9 Å", "Sb₂Te ends, before relaxing and in one cell of its face, in Sb, Sb at 1.5 Å"], "other_endings": ["in the same DFT with Sb₂Te ending in Te, Sb at 1.7 Å, which ranks 0.20 J/m² behind: electron barrier 0.12 eV, hole barrier 2.16 eV, dipole −1.77 eV and work of separation 0.34 J/m², with a bare work function of 3.98 eV for Sb₂Te and Te–Cl nearest across (its joined cell's furthest atom, of Rb, moved 0.41 Å; less sure, for charge in r²SCAN's own bands)"], "bonding": "shortest distance across 2.74 Å (Sb–Cl, the film's atom first); contacts within 1.17 times their covalent radii and 0.7 Å of both atoms' shortest: Sb–Cl 6.7 per nm² at 2.74–2.77 Å, Sb–Rb 2.2 per nm² at 3.77 Å", "structure": {"cell_A": [[7.171, 0.0, 0.0], [-3.585, 6.21, 0.0], [0.0, 0.0, 53.76]], "symbols": "Rb Cl Cl Cl Pb Cl Cl Cl Rb Rb Cl Cl Cl Pb Cl Cl Cl Rb Rb Cl Cl Cl Pb Cl Cl Cl Rb Rb Cl Cl Cl Pb Cl Cl Cl Rb Te Sb Te Sb Te Sb Sb Sb Sb Te Sb Te Sb Te Sb Sb Sb Sb Te Sb Te Sb Te Sb Sb Sb Sb", "substrate_atoms": 36, "positions_from_the_learned_potential_A": [[0.0, 4.14, 7.29], [5.35, 1.05, 7.03], [3.58, 4.12, 7.02], [1.81, 1.06, 7.02], [0.0, 0.0, 8.43], [-1.81, 5.19, 9.95], [-0.0, 2.05, 9.95], [1.81, 5.19, 9.95], [3.59, 2.07, 10.0], [-0.0, 0.0, 12.91], [1.79, 3.1, 12.91], [3.59, 0.0, 12.91], [5.38, 3.1, 12.91], [3.59, 2.07, 14.37], [5.38, 1.04, 15.83], [3.59, 4.14, 15.83], [1.79, 1.04, 15.83], [0.0, 4.14, 15.83], [3.59, 2.07, 18.76], [-1.79, 5.17, 18.76], [0.0, 2.07, 18.76], [1.79, 5.17, 18.76], [-0.0, 4.14, 20.22], [1.79, 3.11, 21.69], [-0.0, 6.21, 21.69], [-1.79, 3.11, 21.69], [-0.0, 0.0, 21.69], [-0.01, 4.16, 24.37], [5.22, 0.76, 24.81], [3.89, 4.19, 24.79], [1.59, 1.31, 24.78], [-0.01, 0.02, 26.41], [-1.29, 5.86, 28.76], [-0.86, 2.21, 28.76], [2.08, 4.43, 28.75], [3.56, 2.09, 27.11], [5.94, 2.12, 46.74], [4.75, 4.19, 44.99], [-0.04, 4.19, 42.94], [5.94, 2.12, 40.93], [4.75, 4.19, 39.16], [-0.04, 4.19, 36.36], [5.93, 2.11, 34.75], [-2.39, 4.19, 32.38], [-0.04, 4.18, 30.65], [2.36, 4.19, 46.74], [4.75, 0.05, 44.99], [7.14, 0.05, 42.94], [2.36, 4.19, 40.93], [4.75, 0.05, 39.16], [7.13, 0.05, 36.36], [2.36, 4.18, 34.75], [4.74, 0.02, 32.38], [7.13, 0.04, 30.82], [2.36, 0.05, 46.74], [1.17, 2.12, 44.99], [3.55, 2.12, 42.94], [2.36, 0.05, 40.93], [1.16, 2.12, 39.16], [3.55, 2.12, 36.36], [2.35, 0.06, 34.75], [1.14, 2.13, 32.38], [3.55, 2.11, 30.88]], "relaxed_positions_A": [[0.0, 4.14, 7.29], [5.35, 1.05, 7.03], [3.58, 4.12, 7.02], [1.81, 1.06, 7.02], [0.0, 0.0, 8.43], [-1.81, 5.19, 9.95], [-0.0, 2.05, 9.95], [1.81, 5.19, 9.95], [3.59, 2.07, 10.0], [0.0, 0.0, 12.91], [1.79, 3.1, 12.91], [3.59, 0.0, 12.91], [5.38, 3.1, 12.91], [3.59, 2.07, 14.37], [5.38, 1.04, 15.83], [3.59, 4.14, 15.83], [1.79, 1.04, 15.83], [0.0, 4.14, 15.83], [3.59, 2.07, 18.76], [-1.79, 5.17, 18.76], [0.0, 2.07, 18.76], [1.79, 5.17, 18.76], [0.0, 4.14, 20.22], [1.79, 3.11, 21.69], [0.0, 6.21, 21.69], [-1.79, 3.11, 21.69], [0.0, 0.0, 21.69], [-0.01, 4.15, 24.38], [5.23, 0.79, 24.77], [3.85, 4.18, 24.75], [1.61, 1.29, 24.76], [-0.02, 0.01, 26.38], [-1.25, 5.78, 28.65], [-0.81, 2.28, 28.64], [1.98, 4.43, 28.65], [3.56, 2.1, 27.09], [5.95, 2.12, 46.81], [4.76, 4.2, 45.05], [-0.02, 4.19, 43.01], [5.96, 2.12, 40.99], [4.76, 4.19, 39.22], [-0.02, 4.19, 36.42], [5.94, 2.12, 34.82], [-2.37, 4.18, 32.33], [-0.03, 4.17, 30.51], [2.37, 4.19, 46.81], [4.76, 0.06, 45.05], [7.15, 0.05, 43.01], [2.37, 4.19, 40.99], [4.76, 0.05, 39.22], [7.15, 0.05, 36.42], [2.38, 4.19, 34.82], [4.72, -0.03, 32.33], [7.14, 0.03, 30.81], [2.37, 0.05, 46.81], [1.18, 2.13, 45.05], [3.56, 2.12, 43.01], [2.37, 0.05, 40.99], [1.17, 2.12, 39.22], [3.56, 2.12, 36.42], [2.36, 0.07, 34.82], [1.13, 2.15, 32.33], [3.55, 2.1, 30.86]], "largest_force_eV_per_A": 0.046}, "notes_on_the_results": {"warnings": ["The Fermi level has reached r²SCAN's own conduction band, whose carriers hold it back, so the barriers are less sure. The edges are read just behind the relaxed atoms.", "Sb₂Te has few states at its Fermi level, which its faces, strain or doping can therefore move, and it's calculated without spin–orbit coupling.", "The joined cell has rearranged, moving an atom of Cl in Rb₂PbCl₆ by 1.4 Å, and another search could end elsewhere.", "The crystals have begun to react or mix, and the values include that. These atoms have lost at least half of their shortest bonds to their own crystal, and are bonded to the other: 2 Cl of Rb₂PbCl₆ (from Pb to Sb)."]}, "run_times": ["structure search with the learned potential PET-MAD and D3 (63 atoms): 116 s on 16 vCPUs (AMD EPYC).", "r²SCAN+rVV10 potentials and edges of a bulk crystal in our DFT code (9 atoms): 5 s on 16 vCPUs (AMD EPYC).", "HSE06 band edges of a bulk crystal in our DFT code (9 atoms): 6 s on 16 vCPUs (AMD EPYC).", "r²SCAN+rVV10 relaxation of a slab in our DFT code, 5 runs (27 to 63 atoms): 26 to 230 s each on 16 vCPUs (AMD EPYC).", "r²SCAN+rVV10 single point of a slab in our DFT code, 2 runs (63 atoms): 195 to 217 s each on 60 vCPUs (AMD EPYC, Intel Xeon).", "r²SCAN+rVV10 single point of a slab in our DFT code, 3 runs (27 to 36 atoms): 85 to 146 s each on 16 vCPUs (AMD EPYC)."]}